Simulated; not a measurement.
{"series": "Pairs of an interstitial H with a defect on a site of Mg in rock-salt MgO, at the charge -1", "what_changes": "the partner", "about": "These values are gathered from the members' own records, and the series may have further members that aren't given here. A pair of members is compared in the methods that have both. The methods disagree on it if two put it in opposite orders, each by more than any stated margin, and it's otherwise too close to tell if one is within that margin. Signs are counted likewise. A percentage is null where the mean size is within the margin. Agreement between methods doesn't show that they're right.", "quantities": [{"quantity": "the relaxation volume with the Fermi level tied to the valence band's edge, in Å³", "methods_and_checks": ["Plane-wave PAW DFT, from supercells' stresses, with each method on its own lattice. Against measurements, and as a share of their mean size, HSE06 missed the volumes of 12 dopants in Si, Ge, GaAs and diamond by 20% on average, the pressure shifts of 16 levels in Si, Ge, GaAs and InP by 19%, and the traceless dipoles of 6 defects in Si and diamond by 26%, with every clear sign right. Most of those levels' shifts are largely the band's own. No other host was checked, and so no oxide or nitride."], "members": [{"member": "Ti on a site of Mg", "HSE06": 12.9, "DD-r²SCAN": 13.0, "r²SCAN": 12.6}, {"member": "a vacancy of Mg", "HSE06": 2.7, "DD-r²SCAN": 2.4, "r²SCAN": 2.3, "HSEsol": 2.3}], "agreement": {"margin": 0.7, "all methods": {"on_each_member's_sign": {"agree": 2, "disagree": 0}, "on_each_pair's_order": {"agree": 1, "disagree": 0}}, "DD-r²SCAN against HSE06": {"on_each_member's_sign": {"agree": 2, "disagree": 0}, "on_each_pair's_order": {"agree": 1, "disagree": 0}, "mean_difference": -0.1, "mean_absolute_difference_as_percent_of_the_mean_size": 2.6, "mean_absolute_difference_in_changes_between_members_as_percent_of_their_mean_size": 3.9}, "r²SCAN against HSE06": {"on_each_member's_sign": {"agree": 2, "disagree": 0}, "on_each_pair's_order": {"agree": 1, "disagree": 0}, "mean_difference": -0.35, "mean_absolute_difference_as_percent_of_the_mean_size": 4.5, "mean_absolute_difference_in_changes_between_members_as_percent_of_their_mean_size": 1.0}}}]}